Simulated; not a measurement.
{"material": "I4/mmm Bi₂O₂Se(112) on I4/mmm Ba₂HfS₄(110)", "family": "junctions of semiconductors and insulators", "design": {"substrate": "Ba2HfS4", "film": "Bi2O2Se", "fit": 1}, "method": "One abrupt interface between two stoichiometric slabs in vacuum, at 0 K, with the film strained to the substrate. Indices are on the axes of each space group's standard setting. Each crystal was relaxed beforehand in r²SCAN+rVV10 in VASP. The learned potential PET-MAD ranked its faces and endings, and with D3 chose the arrangement, and but for magnetic metals and some other magnets set the film's thinning and inner displacements and each slab's far face, which DFT holds as they are. r²SCAN+rVV10 in our DFT code (PAW, 480 eV, dipole correction) relaxed up to 6 Å on each side of the interface, and the same atoms of each slab alone, for up to three pairs of endings. The values are those of the pair with the highest work of separation less the cost of its two cuts, which is the potential's less what the bare slabs gain in DFT. Band edges are those of the unstrained bulk crystals in HSE06, plus any spin–orbit shift, lined up by the atoms' potentials in each slab's middle, and followed to the interface along any field there. The spin–orbit shifts of Bi₂O₂Se are HSE06's own, on that build. They're how far the whole zone's edges move, against the mean potential, when the coupling is turned on. The spin–orbit shifts of Ba₂HfS₄ are from r²SCAN in VASP. A bare slab's levels follow its field only until a band edge reaches the Fermi level, but the dipole follows it all the way, as the joined cell's levels do.", "check_against_measurements": {"summary": "The valence offsets were compared with published measurements on 103 pairs, whatever face was measured, and the conduction offsets on 40, many of them derived from measured gaps. They were 0.91 and 0.93 eV off (root mean square). Half of the valence offsets were within 0.38 eV, but 19 missed by over 1 eV, and the worst by 3.9 eV. Sorted afterwards, those with a face that is said to be made neutral by a partly filled plane, or with a warning of a field, did no better than predicting no change, and those with a gap of over 6 eV were about 1.2 eV off. The work and the dipole are unchecked. About a fifth of the library was added after this comparison: most of its magnets, ordered alloys and semimetals, every crystal of over 24 atoms, and those with Pr, Nd or a noble gas.", "properties": {"valence offset": {"bar": "missed, with a mean error in a change of 0.92 eV, against a bar of 0.35 and 1.76 for predicting no change", "least_change_taken_as_resolved": "0.95 eV"}, "conduction offset": {"bar": "missed, with a mean error in a change of 0.70 eV, against a bar of 0.35 and 1.42 for predicting no change", "least_change_taken_as_resolved": "0.95 eV"}}}, "known_limit": "Our DFT code often warns that a k-mesh, which is shifted off Γ, lacks the crystal's symmetry. For 107 bulk crystals with that warning, the HSE06 gaps were within 0.1 eV of VASP's. Its effect on the slabs is untested.", "warnings": ["Nothing tests how far the two crystals would react in time, or whether this interface could be grown. Other faces, endings or oxygen contents can give very different values."], "caution": "Some of these results are doubtful; see the notes after them.", "substrate": {"formula": "Ba2HfS4", "space_group": "I4/mmm", "lattice_lengths_A": [4.922, 4.922, 15.737], "face": "(110)", "cells_in_the_ending": 1, "outer_planes_before_relaxing": "S, Ba₂HfS₂ at 1.7 Å (the cut goes through a plane of S₂, and leaves it partly filled, with S)", "on_the_relaxed_bare_face": "each element's outermost atom lies at a depth of 0.0 Å for S, 1.5 Å for Hf and 1.7 Å for Ba", "hse06_gap_eV": 1.62, "r2scan_rvv10_gap_without_spin_orbit_coupling_eV": 1.15, "spin_orbit_coupling_included": true, "bare_ionisation_energy_eV": 6.25, "bare_electron_affinity_eV": 4.63}, "film": {"formula": "Bi2O2Se", "space_group": "I4/mmm", "lattice_lengths_A": [3.884, 3.884, 12.224], "face": "(112)", "cells_in_the_ending": 1, "outer_planes_before_relaxing": "Bi, O₂Se at 0.7 Å, Bi at 1.5 Å, Bi at 2.5 Å", "on_the_relaxed_bare_face": "each element's outermost atom lies at a depth of 0.0 Å for Bi, 0.3 Å for Se and 0.4 Å for O", "note": "The lattice lengths are the unstrained crystal's, and the bare levels the strained film's.", "hse06_gap_eV": 0.86, "r2scan_rvv10_gap_without_spin_orbit_coupling_eV": 0.85, "spin_orbit_coupling_included": true, "bare_ionisation_energy_eV": 5.22, "bare_electron_affinity_eV": 4.36}, "fit": "3 cells of Bi₂O₂Se(112) on 2 of Ba₂HfS₄(110), with [11-1] along [1-10], in 109.5 Å² and 233 atoms; the film is strained by +3.9% and −4.5% in the plane and +0.5% along its normal", "values": {"valence_offset_eV": 0.15, "conduction_offset_eV": -0.62, "work_of_separation_J_per_m2": 0.44, "shortest_distance_across_A": 2.79, "interface_dipole_eV": -0.83, "alignment": "straddling (type I), with the lower conduction edge in Bi₂O₂Se and the higher valence edge in Bi₂O₂Se"}, "standard_errors": {}, "definitions": {"valence_offset_eV": "The film's valence edge less the substrate's.", "conduction_offset_eV": "The film's conduction edge less the substrate's.", "work_of_separation_J_per_m2": "The energy to part the interface into two relaxed slabs, with the film still strained.", "shortest_distance_across_A": "The shortest distance between an atom of the substrate and one of the film.", "interface_dipole_eV": "How far joining raises the film's levels against the substrate's, from where a common vacuum level puts them."}, "search": ["the learned potential PET-MAD, with D3's dispersion, relaxed 32 placings, and has a work of separation of 0.47 J/m² for this one", "Ba₂HfS₄ ends, before relaxing and in one cell of its face, in S, Ba₂HfS₂ at 1.7 Å (the cut goes through a plane of S₂, and leaves it partly filled, with S)", "Bi₂O₂Se ends, before relaxing and in one cell of its face, in Bi, O₂Se at 0.7 Å, Bi at 1.5 Å, Bi at 2.5 Å"], "other_endings": [], "bonding": "shortest distance across 2.79 Å (Se–Hf, the film's atom first); contacts within 1.17 times their covalent radii and 0.7 Å of both atoms' shortest: Se–Hf 0.9 per nm² at 2.79 Å, Bi–S 0.9 per nm² at 2.80 Å, Se–Ba 1.8 per nm² at 3.56–3.60 Å, Bi–Ba 0.9 per nm² at 4.07 Å", "structure": {"cell_A": [[6.961, 0.0, 0.0], [0.0, 15.737, 0.0], [0.0, 0.0, 60.48]], "symbols": "S Ba Ba Hf S S S S Ba Ba Hf S S S S Ba Ba Hf S S S S Ba Ba Hf S S S S Ba Ba Hf S S S S Ba Ba Hf S S S S Ba Ba Hf S S S S Ba Ba Hf S S S S Ba Ba Hf S S S S Ba Ba Hf S S S S Ba Ba Hf S S S S Ba Ba Hf S S S S Ba Ba Hf S S S S Ba Ba Hf S S S Bi O O Se Bi Bi O O Se Bi Bi O O Se Bi Bi O O Se Bi Bi O O Se Bi Bi O O Se Bi Bi O O Se Bi Bi O O Se Bi Bi O O Se Bi Bi O O Se Bi Bi O O Se Bi Bi O O Se Bi Bi O O Se Bi Bi O O Se Bi Bi O O Se Bi Bi O O Se Bi Bi O O Se Bi Bi O O Se Bi Bi O O Se Bi Bi O O Se Bi Bi O O Se Bi Bi O O Se Bi Bi O O Se Bi Bi O O Se Bi Bi O O Se Bi Bi O O Se Bi Bi O O Se Bi", "substrate_atoms": 98, "positions_from_the_learned_potential_A": [[4.84, 0.0, 7.1], [0.12, 5.54, 8.83], [3.6, 2.33, 8.83], [6.7, 15.73, 8.56], [0.21, 2.45, 8.64], [3.69, 5.41, 8.62], [1.92, 15.74, 10.15], [5.41, 15.73, 10.55], [3.56, 5.64, 12.13], [0.07, 2.22, 12.13], [3.43, 15.73, 12.05], [3.5, 2.57, 12.11], [0.01, 5.29, 12.12], [5.22, 0.0, 13.83], [1.74, 0.0, 13.83], [6.96, 5.63, 15.57], [3.48, 2.24, 15.57], [0.0, 0.0, 15.57], [0.0, 2.56, 15.57], [3.48, 5.31, 15.57], [1.74, 0.0, 17.31], [5.22, 0.0, 17.31], [3.48, 5.63, 19.05], [0.0, 2.24, 19.05], [3.48, 0.0, 19.05], [3.48, 2.56, 19.05], [6.96, 5.31, 19.05], [5.22, 0.0, 20.79], [1.74, 0.0, 20.79], [6.96, 5.63, 22.53], [3.48, 2.24, 22.53], [0.0, 0.0, 22.53], [0.0, 2.56, 22.53], [3.48, 5.31, 22.53], [1.74, 0.0, 24.27], [5.22, 0.0, 24.27], [3.58, 5.61, 25.93], [0.03, 2.17, 25.98], [3.47, 15.72, 26.09], [3.48, 2.56, 25.97], [6.96, 5.28, 25.98], [5.38, 15.69, 27.63], [1.76, 15.72, 27.88], [0.1, 5.49, 29.4], [3.49, 2.3, 29.12], [6.71, 0.0, 29.86], [0.07, 2.46, 29.54], [3.71, 5.39, 29.45], [4.47, 15.62, 30.72], [1.36, 7.87, 7.1], [3.6, 13.41, 8.83], [0.12, 10.19, 8.83], [3.22, 7.86, 8.56], [3.69, 10.32, 8.64], [0.21, 13.28, 8.62], [5.4, 7.87, 10.15], [1.93, 7.86, 10.55], [0.08, 13.51, 12.13], [3.55, 10.09, 12.13], [6.91, 7.86, 12.05], [0.02, 10.44, 12.11], [3.5, 13.16, 12.12], [1.74, 7.87, 13.83], [5.22, 7.87, 13.83], [3.48, 13.5, 15.57], [0.0, 10.11, 15.57], [3.48, 7.87, 15.57], [3.48, 10.43, 15.57], [6.96, 13.18, 15.57], [5.22, 7.87, 17.31], [1.74, 7.87, 17.31], [6.96, 13.5, 19.05], [3.48, 10.11, 19.05], [6.96, 7.87, 19.05], [0.0, 10.43, 19.05], [3.48, 13.18, 19.05], [1.74, 7.87, 20.79], [5.22, 7.87, 20.79], [3.48, 13.5, 22.53], [0.0, 10.11, 22.53], [3.48, 7.87, 22.53], [3.48, 10.43, 22.53], [6.96, 13.18, 22.53], [5.22, 7.87, 24.27], [1.74, 7.87, 24.27], [0.04, 13.54, 25.92], [3.56, 10.09, 25.94], [6.93, 7.85, 26.04], [0.0, 10.43, 26.01], [3.45, 13.15, 25.92], [2.0, 7.83, 27.49], [5.5, 7.84, 28.01], [3.44, 13.35, 29.07], [0.07, 10.26, 29.37], [3.32, 7.85, 29.43], [3.73, 10.31, 29.39], [0.18, 13.29, 29.69], [1.38, 7.91, 30.85], [6.08, 8.03, 53.38], [0.87, 9.3, 53.01], [0.87, 6.75, 53.01], [4.58, 10.65, 53.03], [2.54, 8.02, 52.47], [0.39, 10.65, 51.35], [2.22, 6.72, 50.64], [2.22, 9.32, 50.64], [5.68, 8.02, 50.65], [3.94, 10.65, 49.99], [1.63, 8.02, 48.81], [3.4, 9.33, 48.11], [3.4, 6.71, 48.1], [6.88, 10.65, 48.12], [5.15, 8.03, 47.39], [2.8, 10.64, 46.29], [4.57, 6.71, 45.59], [4.57, 9.34, 45.59], [1.09, 8.02, 45.6], [6.32, 10.66, 44.88], [3.97, 8.02, 43.78], [5.74, 9.33, 43.07], [5.74, 6.71, 43.07], [2.26, 10.65, 43.08], [0.53, 8.03, 42.36], [5.14, 10.64, 41.26], [6.91, 6.71, 40.55], [6.91, 9.34, 40.55], [3.43, 8.02, 40.56], [1.7, 10.66, 39.84], [6.31, 8.02, 38.74], [1.12, 9.33, 38.03], [1.12, 6.71, 38.03], [4.6, 10.65, 38.04], [2.86, 8.05, 37.31], [0.6, 10.64, 36.13], [2.32, 6.69, 35.55], [2.32, 9.36, 35.54], [5.8, 8.02, 35.45], [4.14, 10.69, 34.69], [1.93, 8.04, 33.6], [3.62, 9.31, 33.1], [3.62, 6.74, 33.14], [6.85, 5.36, 32.96], [5.35, 8.02, 32.69], [6.08, 13.27, 53.38], [0.87, 14.55, 53.01], [0.87, 11.99, 53.01], [4.58, 0.16, 53.03], [2.54, 13.27, 52.47], [0.39, 0.16, 51.35], [2.22, 11.97, 50.64], [2.22, 14.57, 50.64], [5.68, 13.27, 50.65], [3.94, 0.16, 49.99], [1.63, 13.26, 48.81], [3.4, 14.58, 48.11], [3.4, 11.96, 48.1], [6.88, 0.15, 48.12], [5.15, 13.28, 47.39], [2.8, 0.15, 46.29], [4.57, 11.95, 45.59], [4.57, 14.58, 45.59], [1.09, 13.27, 45.6], [6.32, 0.16, 44.88], [3.97, 13.26, 43.78], [5.74, 14.58, 43.07], [5.74, 11.96, 43.07], [2.26, 0.15, 43.08], [0.53, 13.28, 42.36], [5.14, 0.15, 41.26], [6.91, 11.95, 40.55], [6.91, 14.58, 40.55], [3.43, 13.27, 40.56], [1.7, 0.16, 39.84], [6.31, 13.26, 38.74], [1.12, 14.58, 38.03], [1.12, 11.96, 38.03], [4.6, 0.15, 38.04], [2.86, 13.23, 37.35], [0.56, 0.13, 36.25], [2.32, 11.98, 35.5], [2.27, 14.59, 35.57], [5.89, 13.31, 35.47], [4.05, 0.17, 34.95], [1.95, 13.28, 33.68], [3.65, 14.55, 33.33], [3.63, 12.03, 33.02], [6.85, 10.64, 32.98], [5.36, 13.4, 32.64], [6.08, 2.78, 53.38], [0.87, 4.06, 53.01], [0.87, 1.5, 53.01], [4.58, 5.4, 53.03], [2.54, 2.78, 52.47], [0.39, 5.4, 51.35], [2.22, 1.48, 50.64], [2.22, 4.08, 50.64], [5.68, 2.78, 50.65], [3.94, 5.4, 49.99], [1.63, 2.77, 48.81], [3.4, 4.09, 48.11], [3.4, 1.47, 48.1], [6.88, 5.4, 48.12], [5.15, 2.79, 47.39], [2.8, 5.4, 46.29], [4.57, 1.46, 45.59], [4.57, 4.09, 45.59], [1.09, 2.78, 45.6], [6.32, 5.41, 44.88], [3.97, 2.77, 43.78], [5.74, 4.09, 43.07], [5.74, 1.47, 43.07], [2.26, 5.4, 43.08], [0.53, 2.79, 42.36], [5.14, 5.4, 41.26], [6.91, 1.46, 40.55], [6.91, 4.09, 40.55], [3.43, 2.78, 40.56], [1.7, 5.41, 39.84], [6.31, 2.77, 38.74], [1.12, 4.09, 38.03], [1.12, 1.47, 38.03], [4.6, 5.4, 38.04], [2.86, 2.82, 37.36], [0.59, 5.42, 36.15], [2.28, 1.46, 35.56], [2.31, 4.07, 35.51], [5.89, 2.74, 35.46], [4.11, 5.4, 34.76], [1.97, 2.76, 33.69], [3.64, 4.04, 33.1], [3.66, 1.49, 33.26], [0.34, 0.13, 32.58], [5.39, 2.75, 32.71]], "relaxed_positions_A": [[4.84, 0.0, 7.1], [0.12, 5.54, 8.83], [3.6, 2.33, 8.83], [6.7, 15.73, 8.56], [0.21, 2.45, 8.64], [3.69, 5.41, 8.62], [1.92, 15.74, 10.15], [5.41, 15.73, 10.55], [3.56, 5.64, 12.13], [0.07, 2.22, 12.13], [3.43, 15.73, 12.05], [3.5, 2.57, 12.11], [0.01, 5.29, 12.12], [5.22, 0.0, 13.83], [1.74, 0.0, 13.83], [6.96, 5.63, 15.57], [3.48, 2.24, 15.57], [0.0, 0.0, 15.57], [0.0, 2.56, 15.57], [3.48, 5.31, 15.57], [1.74, 0.0, 17.31], [5.22, 0.0, 17.31], [3.48, 5.63, 19.05], [0.0, 2.24, 19.05], [3.48, 0.0, 19.05], [3.48, 2.56, 19.05], [6.96, 5.31, 19.05], [5.22, 0.0, 20.79], [1.74, 0.0, 20.79], [6.96, 5.63, 22.53], [3.48, 2.24, 22.53], [0.0, 0.0, 22.53], [0.0, 2.56, 22.53], [3.48, 5.31, 22.53], [1.74, 0.0, 24.27], [5.22, 0.0, 24.27], [3.57, 5.62, 25.94], [0.03, 2.18, 25.98], [3.47, 15.73, 26.08], [3.48, 2.56, 25.97], [6.98, 5.29, 25.98], [5.36, 15.71, 27.63], [1.76, 15.73, 27.87], [0.09, 5.51, 29.4], [3.45, 2.31, 29.14], [6.69, 0.0, 29.84], [0.08, 2.47, 29.55], [3.72, 5.39, 29.45], [4.46, 15.66, 30.73], [1.36, 7.87, 7.1], [3.6, 13.41, 8.83], [0.12, 10.19, 8.83], [3.22, 7.86, 8.56], [3.69, 10.32, 8.64], [0.21, 13.28, 8.62], [5.4, 7.87, 10.15], [1.93, 7.86, 10.55], [0.08, 13.51, 12.13], [3.55, 10.09, 12.13], [6.91, 7.86, 12.05], [0.02, 10.44, 12.11], [3.5, 13.16, 12.12], [1.74, 7.87, 13.83], [5.22, 7.87, 13.83], [3.48, 13.5, 15.57], [0.0, 10.11, 15.57], [3.48, 7.87, 15.57], [3.48, 10.43, 15.57], [6.96, 13.18, 15.57], [5.22, 7.87, 17.31], [1.74, 7.87, 17.31], [6.96, 13.5, 19.05], [3.48, 10.11, 19.05], [6.96, 7.87, 19.05], [0.0, 10.43, 19.05], [3.48, 13.18, 19.05], [1.74, 7.87, 20.79], [5.22, 7.87, 20.79], [3.48, 13.5, 22.53], [0.0, 10.11, 22.53], [3.48, 7.87, 22.53], [3.48, 10.43, 22.53], [6.96, 13.18, 22.53], [5.22, 7.87, 24.27], [1.74, 7.87, 24.27], [0.03, 13.54, 25.94], [3.56, 10.1, 25.94], [6.93, 7.86, 26.03], [0.02, 10.43, 26.0], [3.46, 13.16, 25.93], [1.95, 7.85, 27.52], [5.47, 7.85, 27.97], [3.43, 13.36, 29.09], [0.08, 10.26, 29.39], [3.32, 7.85, 29.42], [3.74, 10.31, 29.42], [0.18, 13.29, 29.65], [1.39, 7.9, 30.86], [6.09, 8.02, 53.39], [0.88, 9.3, 53.02], [0.87, 6.74, 53.02], [4.58, 10.64, 53.04], [2.55, 8.02, 52.47], [0.4, 10.64, 51.36], [2.23, 6.72, 50.64], [2.23, 9.32, 50.64], [5.69, 8.02, 50.65], [3.95, 10.64, 50.0], [1.64, 8.02, 48.82], [3.41, 9.33, 48.11], [3.41, 6.71, 48.11], [6.89, 10.64, 48.12], [5.16, 8.03, 47.4], [2.81, 10.64, 46.3], [4.58, 6.7, 45.6], [4.58, 9.33, 45.59], [1.1, 8.02, 45.6], [6.33, 10.65, 44.88], [3.98, 8.02, 43.78], [5.75, 9.33, 43.08], [5.74, 6.71, 43.07], [2.26, 10.64, 43.09], [0.54, 8.03, 42.36], [5.15, 10.64, 41.26], [6.92, 6.7, 40.56], [6.91, 9.33, 40.56], [3.43, 8.02, 40.57], [1.71, 10.65, 39.85], [6.32, 8.02, 38.75], [1.12, 9.33, 38.04], [1.12, 6.71, 38.04], [4.6, 10.64, 38.05], [2.86, 8.04, 37.31], [0.6, 10.63, 36.13], [2.32, 6.69, 35.56], [2.33, 9.36, 35.55], [5.81, 8.02, 35.44], [4.12, 10.67, 34.71], [1.93, 8.03, 33.6], [3.61, 9.31, 33.12], [3.62, 6.73, 33.15], [6.85, 5.37, 32.96], [5.33, 8.02, 32.67], [6.09, 13.27, 53.39], [0.88, 14.55, 53.02], [0.87, 11.99, 53.02], [4.58, 0.15, 53.04], [2.55, 13.27, 52.47], [0.4, 0.15, 51.36], [2.23, 11.96, 50.64], [2.23, 14.56, 50.64], [5.69, 13.26, 50.65], [3.95, 0.15, 50.0], [1.64, 13.26, 48.82], [3.41, 14.57, 48.11], [3.41, 11.96, 48.11], [6.89, 0.15, 48.12], [5.16, 13.27, 47.4], [2.81, 0.15, 46.3], [4.58, 11.95, 45.6], [4.58, 14.58, 45.59], [1.1, 13.27, 45.6], [6.33, 0.16, 44.88], [3.98, 13.26, 43.78], [5.75, 14.57, 43.08], [5.74, 11.96, 43.07], [2.26, 0.15, 43.09], [0.54, 13.27, 42.36], [5.15, 0.15, 41.26], [6.92, 11.95, 40.56], [6.91, 14.58, 40.56], [3.43, 13.27, 40.57], [1.71, 0.16, 39.85], [6.32, 13.26, 38.75], [1.12, 14.57, 38.04], [1.12, 11.96, 38.04], [4.6, 0.15, 38.05], [2.86, 13.23, 37.35], [0.56, 0.14, 36.25], [2.32, 11.98, 35.49], [2.27, 14.58, 35.57], [5.91, 13.3, 35.46], [4.05, 0.16, 34.95], [1.96, 13.28, 33.68], [3.66, 14.53, 33.33], [3.63, 12.01, 33.04], [6.86, 10.62, 32.96], [5.36, 13.37, 32.66], [6.09, 2.78, 53.39], [0.88, 4.05, 53.02], [0.87, 1.5, 53.02], [4.58, 5.4, 53.04], [2.55, 2.78, 52.47], [0.4, 5.4, 51.36], [2.23, 1.47, 50.64], [2.23, 4.07, 50.64], [5.69, 2.77, 50.65], [3.95, 5.4, 50.0], [1.64, 2.77, 48.82], [3.41, 4.08, 48.11], [3.41, 1.46, 48.11], [6.89, 5.4, 48.12], [5.16, 2.78, 47.4], [2.81, 5.39, 46.3], [4.58, 1.46, 45.6], [4.58, 4.09, 45.59], [1.1, 2.77, 45.6], [6.33, 5.41, 44.88], [3.98, 2.77, 43.78], [5.75, 4.08, 43.08], [5.74, 1.46, 43.07], [2.26, 5.4, 43.09], [0.54, 2.78, 42.36], [5.15, 5.39, 41.26], [6.92, 1.46, 40.56], [6.91, 4.09, 40.56], [3.43, 2.77, 40.57], [1.71, 5.41, 39.85], [6.32, 2.77, 38.75], [1.12, 4.08, 38.04], [1.12, 1.46, 38.04], [4.6, 5.4, 38.05], [2.85, 2.81, 37.36], [0.6, 5.42, 36.15], [2.27, 1.46, 35.55], [2.31, 4.06, 35.5], [5.9, 2.74, 35.45], [4.11, 5.4, 34.76], [1.97, 2.76, 33.69], [3.65, 4.04, 33.09], [3.66, 1.49, 33.26], [0.34, 0.12, 32.56], [5.38, 2.75, 32.7]], "largest_force_eV_per_A": 0.045}, "notes_on_the_results": {"warnings": ["Ba₂HfS₄'s bare levels, and so the dipole, are those of its partly filled plane, and may be far from a real surface's. So may the line-up, where the crystals hardly bond.", "The comparison with measurements had no search of the whole zone, and took every spin–orbit shift from r²SCAN, so it doesn't test how the edges of Bi₂O₂Se are found here."]}, "run_times": ["structure search with the learned potential PET-MAD and D3 (233 atoms): 653 s on 16 vCPUs (AMD EPYC).", "r²SCAN+rVV10 potentials and edges of a bulk crystal in our DFT code, 2 runs (5 to 7 atoms): 5 to 10 s each on 16 vCPUs (AMD EPYC).", "HSE06 band edges of a bulk crystal in our DFT code, 2 runs (5 to 7 atoms): 6 to 9 s each on 16 vCPUs (AMD EPYC).", "r²SCAN+rVV10 relaxation of a slab in our DFT code, 3 runs (98 to 233 atoms): 162 to 1,236 s each on 16 vCPUs (Intel Xeon).", "r²SCAN+rVV10 single point of a slab in our DFT code (233 atoms): 391 s on 60 vCPUs (Intel Xeon).", "r²SCAN+rVV10 single point of a slab in our DFT code, 2 runs (98 to 135 atoms): 137 to 197 s each on 16 vCPUs (Intel Xeon).", "HSE06 band edges of Ba₂HfS₄, at listed points and over the zone, in our DFT code (7 atoms): 13 s on 16 vCPUs (AMD EPYC).", "HSE06 band edges of Bi₂O₂Se, at listed points and over the zone, in our DFT code (5 atoms): 14 s on 16 vCPUs (AMD EPYC).", "HSE06 band edges of Bi₂O₂Se over the zone, without and with spin–orbit coupling, each started from r²SCAN, in our DFT code (5 atoms): 34 s on 16 vCPUs (Intel Xeon)."]}